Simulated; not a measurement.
{"series": "Adsorption of SiCl4 on NHx-ended silicon nitride", "what_changes": "its form and face", "about": "These values are gathered from the members' own records, and the series may have further members that aren't given here. A pair of members is compared in the methods that have both. The methods disagree on it if two put it in opposite orders, each by more than any stated margin, and it's otherwise too close to tell if one is within that margin. Signs are counted likewise. A percentage is null where the mean size is within the margin. Agreement between methods doesn't show that they're right.", "quantities": [{"quantity": "adsorption energy, in eV", "methods_and_checks": ["Plane-wave PAW DFT, with one adsorbate in a periodic slab's cell. A learned potential proposed the poses, r²SCAN+rVV10 relaxed the best, and the other functionals took its lowest structure, which they relaxed again on metals and left as it was elsewhere, so another form may be lower in them. Each value is for the lowest structure found in which the adsorbate stays whole, counted from the clean slab and the free adsorbate, and is negative for binding. A member that reacted in every start, or in effect in its lowest structure, is missing. Reactions weren't searched for and no barrier was calculated, so a member with no remark on a lower product may be only metastable too. Members can also differ in their cell, as each one's coverage shows, and unlike surfaces in their slab's thickness and in how fully they're ended."], "members": [{"member": "β-Si₃N₄(0001) with 6.0 NH₂ and 6.0 NH per nm²", "note": "0.7 per nm²; Si bonded to the surface's N at 1.72 Å, hydrogen-bonded, with 1 N–H bond of the slab opened; its class is unchecked against measurements", "r²SCAN+rVV10": -0.6, "rev-vdW-DF2": -0.52, "RPBE-D3": -0.49, "HSE06-D3": -0.82, "ωB97M-V": -0.63}, {"member": "β-Si₃N₄(10-10) with 4.5 NH₂ and 4.5 NH per nm²", "note": "0.8 per nm²; Si bonded to the surface's N at 1.93 Å; its class is unchecked against measurements", "r²SCAN+rVV10": -0.84, "rev-vdW-DF2": -0.74, "RPBE-D3": -0.67, "HSE06-D3": -1.04, "ωB97M-V": -0.94}, {"member": "amorphous Si₃N₄ with 4.3 NH₂ and 4.3 NH per nm²", "note": "0.9 per nm²; Si bonded to the surface's N at 1.70 Å, hydrogen-bonded, with 1 N–H bond of the slab opened; counted from a metastable form of the clean slab; its class is unchecked against measurements", "r²SCAN+rVV10": -1.07, "rev-vdW-DF2": -1.02, "RPBE-D3": -0.95, "HSE06-D3": -1.34, "ωB97M-V": -1.14}], "agreement": {"margin": 0.05, "all methods": {"on_each_member's_sign": {"agree": 3, "disagree": 0}, "on_each_pair's_order": {"agree": 3, "disagree": 0}}, "rev-vdW-DF2 against r²SCAN+rVV10": {"on_each_member's_sign": {"agree": 3, "disagree": 0}, "on_each_pair's_order": {"agree": 3, "disagree": 0}, "mean_difference": 0.0767, "mean_absolute_difference_as_percent_of_the_mean_size": 9.2, "mean_absolute_difference_in_changes_between_members_as_percent_of_their_mean_size": 10.6}, "RPBE-D3 against r²SCAN+rVV10": {"on_each_member's_sign": {"agree": 3, "disagree": 0}, "on_each_pair's_order": {"agree": 3, "disagree": 0}, "mean_difference": 0.133, "mean_absolute_difference_as_percent_of_the_mean_size": 15.9, "mean_absolute_difference_in_changes_between_members_as_percent_of_their_mean_size": 12.8}, "HSE06-D3 against r²SCAN+rVV10": {"on_each_member's_sign": {"agree": 3, "disagree": 0}, "on_each_pair's_order": {"agree": 3, "disagree": 0}, "mean_difference": -0.23, "mean_absolute_difference_as_percent_of_the_mean_size": 27.5, "mean_absolute_difference_in_changes_between_members_as_percent_of_their_mean_size": 14.9}, "ωB97M-V against r²SCAN+rVV10": {"on_each_member's_sign": {"agree": 3, "disagree": 0}, "on_each_pair's_order": {"agree": 3, "disagree": 0}, "mean_difference": -0.0667, "mean_absolute_difference_as_percent_of_the_mean_size": 8.0, "mean_absolute_difference_in_changes_between_members_as_percent_of_their_mean_size": 14.9}}}]}